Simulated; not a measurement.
{"formula": "EuZrSi3O9", "space_group": "P-6c2", "property": "orbital make-up of the electronic states", "method": {"name": "r²SCAN, with Löwdin's projections of the states", "program": "our DFT code", "known_error": "In our tests on 61 crystals, our DFT code and VASP agreed within 0.05 eV on a centre and 1 point on a share nine times in ten, but another choice of orbitals often changes a share by 10 to 60% of itself, and typically moves a centre by 0.1 eV, or by 0.3 for an early metal's d and 0.7 for a metal's p."}, "notes": ["Our DFT code projects the states on free atoms' orbitals, made orthogonal by Löwdin's method, and our own script averages over energy, so counts and shares are approximate.", "A shell's centre is the mean energy of the middle 80% of its filled states, over all its element's atoms, and its marks are the means around their 10% and 90% points. Its count includes its share of the bonds, so a formally empty shell has one too.", "Energies are from the valence-band top, and states are counted down to −12 eV. A shell may have gaps between its marks, so its centre is a mean and needn't be a level. Weight in a distant band can pull a mark far out, and the centre too.", "The shares of the highest filled and the lowest empty state are means over any states that are degenerate with them. Those within 0.3 eV can differ, since a flatter band nearby can outweigh that state.", "The rest of the states lies in shells that aren't named, such as most elements' outer s, or in no orbital, as between the atoms. At the lowest empty state it is so large that the named shells are a poor description. Most metals' empty p shells aren't projected on, so their neighbours' counts and shares take in part of that weight.", "The d shell of Eu is wide enough to take in part of the neighbours' states, so its weight in the filled states can be too high.", "These states are calculated without spin–orbit coupling, which would split Eu 4f.", "The remaining notes are on the crystal's structure and ground state.", "r²SCAN can make the volume of a compound of divalent Eu 5% too small.", "r²SCAN puts europium's filled 4f states too high, so the real gap may be much wider than r²SCAN's.", "r²SCAN can choose the wrong magnetic order, or give one to a crystal that really has none."], "caution": "Some of these results are doubtful; see the notes after them.", "values": {"filled_shells": {"Eu 5d": {"electrons_per_atom": 0.6, "centre_eV": -6.71, "lower_mark_eV": -8.9, "upper_mark_eV": -5.1}, "Eu 4f": {"electrons_per_atom": 7.0, "centre_eV": -0.09, "lower_mark_eV": -0.1, "upper_mark_eV": 0.0}, "Zr 4d": {"electrons_per_atom": 1.7, "centre_eV": -7.51, "lower_mark_eV": -9.3, "upper_mark_eV": -5.4}, "Si 3p": {"electrons_per_atom": 0.9, "centre_eV": -8.51, "lower_mark_eV": -10.7, "upper_mark_eV": -6.2}, "O 2p": {"electrons_per_atom": 5.1, "centre_eV": -6.72, "lower_mark_eV": -9.9, "upper_mark_eV": -4.9}}, "shares_within_0.3_eV_of_the_valence_band_top_percent": {"Eu 4f": 99}, "shares_within_0.3_eV_of_the_conduction_band_bottom_percent": {"Zr 4d": 40, "Eu 5d": 27, "O 2p": 7, "Si 3p": 2, "Eu 4f": 1, "the rest": 23}, "shares_of_the_highest_filled_state_percent": {"Eu 4f": 98, "O 2p": 1}, "shares_of_the_lowest_empty_state_percent": {"Zr 4d": 12, "Eu 5d": 12, "O 2p": 3, "Eu 4f": 2, "Si 3p": 1, "the rest": 70}, "other_spins_edge_below_the_valence_band_top_eV": 4.3, "other_spins_edge_above_the_conduction_band_bottom_eV": 0.18, "top_and_bottom_have_opposite_spins": false}, "structure": {"cell": {"a": 6.62, "c": 10.076}, "sites": [["Eu", "2a", 0, 0, 0], ["Zr", "2c", "1/3", "2/3", 0], ["Si", "6k", 0.4311, 0.0533, 0.25], ["O", "6k", 0.4203, 0.2941, 0.25], ["O", "12l", 0.0866, 0.3904, 0.1161]], "relaxed_in": "r²SCAN", "starting_structure": "a guess, made by putting other elements into another crystal's structure, and relaxing or resizing it with learned potentials"}, "ground_state": {"method": "r²SCAN", "program": "our DFT code", "energy_above_hull_meV_per_atom": 12, "magnetic_order": "ferromagnetic", "kind_of_order_is_decided_in_this_method": false}, "notes_on_the_results": {"notes": ["What a shell has below the lowest energy that is counted, as in the 2s bands of N, O and F, is left out, so its count can be short. That limit may run through a band here, so the marks and centres of Si 3p may depend on it.", "The remaining notes are on the crystal's structure and ground state.", "The magnetic order is undecided, since the lowest states are too close to rank with confidence.", "The gap depends on the order: in r²SCAN and on the same k-points, another state, with opposed spins and no net moment, has a gap that is 0.07 eV wider."]}, "run_times": {"this_property": ["Our DFT code, r²SCAN single point with density of states (28 atoms, 75 k-points, 600-point k-mesh for the density of states, spin-polarised): 3.5 min on 16 vCPUs (Intel Xeon)."]}}